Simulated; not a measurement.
{"formula": "UScPo3", "space_group": "Cmcm", "property": "band gap", "method": {"name": "HSE06, without phonons or spin–orbit coupling", "program": "dft"}, "notes": ["HSE06 exaggerates a metal's splitting of the spins, and can make a half-metal of one that really has no such gap, or no moments.", "The calculation keeps the crystal's symmetry, so it could miss a gap that needs orbitals or charges to order, or atoms to pair.", "The remaining notes are on the crystal's structure and ground state.", "Nearly all the compounds of Po from which the hull is built are copies of like elements' compounds, so a missing competing phase is likelier than usual.", "A partly filled 5f shell has several states in r²SCAN, and a calculation can end in one that is up to 0.1 eV per atom above the lowest, with another gap and another ranking of the magnetic orders. In our tests, r²SCAN's volumes for metals with moments on uranium ran from 4% too small to 7% too large.", "DFT can miss strong correlation in the 5f bands of uranium, so the real states at the Fermi level may be quite different.", "r²SCAN+rVV10 can give a metal moments that are too large, or that the real one lacks, and can choose the wrong order."], "caution": "Some of these results are doubtful; see the notes after them.", "structure": {"cell": {"a": 4.294, "b": 14.075, "c": 10.761}, "sites": [["U", "4c", 0, 0.2496, 0.25], ["Sc", "4a", 0, 0, 0], ["Po", "4c", 0, 0.9216, 0.25], ["Po", "8f", 0, 0.3559, 0.5559]], "relaxed_in": "r²SCAN+rVV10", "starting_structure": "a guess, made by putting other elements into another crystal's structure, with its cell estimated from like compounds, by learned potentials and a fit to DFT's volumes"}, "values": {"band_gap_eV": 0.0, "gap_of_one_spin_eV": 0.28}, "ground_state": {"method": "r²SCAN+rVV10", "program": "dft", "energy_above_hull_meV_per_atom": 0, "band_gap_eV": 0.0, "band_gap_with_spin_orbit_eV": 0.0, "magnetic_order": "ferromagnetic", "kind_of_order_is_decided_in_this_method": false}, "notes_on_the_results": {"notes": ["The valence and conduction bands overlap, by at least 0.57 eV.", "It is a half-metal in HSE06: the minority spin has a gap of 0.28 eV, with the Fermi level about 0.1 eV above the gap's lower edge.", "In r²SCAN+rVV10 it isn't a half-metal.", "The remaining notes are on the crystal's structure and ground state.", "Two compounds that might be among its lowest competing phases, U₁₁Po₂₀ (structure by analogy, space group P4, with 31 atoms in its primitive cell) and U₈ScPo₁₇ (structure by analogy, space group C2/m, with 26 atoms in its primitive cell), went uncalculated, so the energy above the hull may be too low.", "The ground state's moments on uranium are the spins alone, without the orbital moments that spin–orbit coupling brings. The real moments on uranium, and their order, may be quite different, and in many such metals they vanish.", "The magnetic order is undecided, since the lowest states are too close to rank with confidence.", "Spin–orbit coupling takes the ground state's density of states at the Fermi level from 0.10 to 0.16 per eV per atom."], "on_the_method": {"known_error": "In our tests HSE06 and r²SCAN disagreed on which magnets are half-metals, as on Co₂MnSi and Co₂FeSi, and we have no test of one spin's gap against measurement."}}, "run_times": {"this_property": ["HSE06 single point with band energies (10 atoms, 81 k-points, bands at 7 k-points, spin-polarised): 22 min on 16 vCPUs (Intel Xeon).", "HSE06 single point with band energies (10 atoms, 81 k-points, bands at 7 k-points, spin-polarised): 11 min on 32 vCPUs (Intel Xeon).", "PBEsol+U single point, 3 runs (10 atoms, 10 k-points, spin-polarised): 16 to 39 s each on 4 vCPUs (Intel Xeon), summing to 82 s.", "PBEsol+U search for the lowest filling of the orbitals (10 atoms, 10 k-points, spin-polarised, light settings): 72 s on 4 vCPUs (Intel Xeon).", "Together these used 12 vCPU-hours."]}}